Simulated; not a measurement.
{"formula": "Y2(SeO3)3", "space_group": "P-1", "property": "band gap", "method": {"name": "HSE06, without phonons or spin–orbit coupling, but for the values that name the coupling", "program": "dft"}, "notes": ["HSE06's band edges were sought on its k-mesh, at points where the ground state's bands lie at or near their edges, and where its own levels pointed to a narrower gap. So a place that symmetry doesn't fix is usually taken from those bands, and is only rough.", "Coordinates of k are in the reciprocal axes of the conventional cell."], "caution": "The crystal's structure or ground state is in some doubt; see the notes after the results.", "structure": {"cell": {"a": 7.026, "b": 8.078, "c": 8.993, "alpha": 71.35, "beta": 70, "gamma": 66.05}, "sites": [["Y", "2i", 0.1656, 0.2721, 0.4102], ["Y", "2i", 0.2408, 0.7372, 0.798], ["Se", "2i", 0.0739, 0.2245, 0.8014], ["Se", "2i", 0.3529, 0.2501, 0.0345], ["Se", "2i", 0.3876, 0.7605, 0.4129], ["O", "2i", 0.0167, 0.5945, 0.3495], ["O", "2i", 0.0941, 0.2874, 0.15], ["O", "2i", 0.1395, 0.0585, 0.6946], ["O", "2i", 0.1474, 0.7931, 0.0534], ["O", "2i", 0.1575, 0.7496, 0.5605], ["O", "2i", 0.33, 0.4354, 0.8826], ["O", "2i", 0.3433, 0.9867, 0.3459], ["O", "2i", 0.4335, 0.3058, 0.1662], ["O", "2i", 0.4664, 0.2926, 0.448]], "relaxed_in": "r²SCAN", "starting_structure": "a guess, made by putting other elements into another crystal's structure, and relaxing or resizing it with learned potentials"}, "values": {"band_gap_eV": 5.53, "gap_type": "indirect, but nearly direct", "valence_top_at": "near k = (0.14, 0.1, −0.28)", "conduction_bottom_at": "zone-boundary point k = (0, 0, 0.5)", "least_direct_gap_eV": 5.55, "least_direct_gap_at": "zone-boundary point k = (0, 0, 0.5)", "band_gap_with_spin_orbit_eV": 5.53}, "ground_state": {"method": "r²SCAN", "program": "dft", "energy_above_hull_meV_per_atom": 0, "band_gap_eV": 4.52, "magnetic_order": "none"}, "notes_on_the_results": {"notes": ["At their nearest, the two edges' k-points lie 0.17 Å⁻¹ apart.", "Spin–orbit coupling doesn't change the gap in r²SCAN on this structure, and so is taken not to change HSE06's.", "The remaining notes are on the crystal's structure and ground state.", "Learned potentials relaxed some other structures of this formula and put them higher, and DFT didn't calculate them, so one may still be lower."], "on_the_method": {"known_error": "In our tests on crystals other than halides to which it gave 4 to 6 eV, HSE06 missed 14 measured band gaps by 0.4 eV on average, nearly always too narrow, and 28 edges of absorption by as much, either way."}}, "run_times": {"this_property": ["HSE06 single point with band energies (28 atoms, 12 k-points, bands at 8 k-points): 47 s on 16 vCPUs (AMD EPYC).", "r²SCAN+SOC single point with band energies (28 atoms, 24 k-points, with a search for the band edges over many further k-points): 46 s on 16 vCPUs (AMD EPYC).", "Together these used 25 vCPU-minutes.", "Of these, the runs added for a study of the band edges with spin–orbit coupling (methods run: r²SCAN+SOC) used 12 vCPU-minutes.", "A calculation may also rest on runs that weren't added for it."]}}